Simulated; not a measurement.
{"material": "amorphous As₁₂Ge₁₀Te₇₈", "family": "chalcogenide glasses", "design": {"Ge": 10, "As": 12, "Sb": 0, "Si": 0, "Ga": 0, "chalcogens": {"Te": 100}}, "nominal_atomic_percent": {"As": 12, "Ge": 10, "Te": 78.0}, "method": "One small cell of this glass, which a learned potential quenched from the melt. r²SCAN-D3 in the DFT code relaxed the atoms without spin, in a cell whose volume the potential had set, and HSE06 was run on the result. A gap lies between a cell's highest filled and lowest empty levels at Γ. The gap without tail states leaves about four orbitals per hundred atoms out of each band. The formation energy is from the elements' crystals, with no correction. The quench is many orders of magnitude faster than any real melt's, and the glass has no hydrogen or pores, so a deposited film may be denser or lighter. This composition may crystallise or unmix when it is really melted. In tests r²SCAN-D3 lowered the potential's resting cells by 20 to 75 meV/atom, so the potential's structures are approximate.", "check_against_measurements": "None of these values has been checked against measurements.", "atoms_in_the_cell": {"As": 10, "Ge": 8, "Te": 63}, "shows_crystalline_order": false, "formation_energy_ev_per_atom": 0.094, "r2scan_gap_ev": 0.158, "r2scan_gap_without_tail_states_ev": 0.955, "hse06_gap_ev": 0.231, "hse06_gap_without_tail_states_ev": 1.27, "relaxation": {"converged": true, "steps": 19, "energy_change_ev": -3.091, "largest_force_left_ev_per_angstrom": 0.043}, "structure_from_the_learned_potential": {"cubic_cell_side_angstrom": 14.162, "positions_angstrom": {"As": [[0.574, 4.873, 5.573], [11.76, 3.202, 14.161], [7.033, 0.228, 6.512], [4.88, 11.945, 6.266], [6.401, 11.416, 12.302], [0.161, 2.993, 2.256], [2.963, 10.357, 6.283], [1.094, 9.964, 12.053], [12.373, 7.372, 4.685], [1.255, 12.19, 6.111]], "Ge": [[6.479, 3.984, 7.401], [4.348, 12.585, 3.917], [9.083, 6.948, 6.961], [4.017, 0.172, 11.604], [10.652, 9.837, 8.75], [8.489, 5.076, 1.372], [3.313, 3.218, 13.968], [5.855, 0.394, 0.916]], "Te": [[8.315, 5.795, 13.04], [7.066, 10.535, 5.434], [7.96, 2.62, 5.731], [11.648, 14.087, 2.706], [11.809, 11.1, 6.77], [7.647, 9.208, 11.385], [7.625, 1.978, 10.107], [11.021, 1.013, 6.786], [12.004, 0.648, 13.456], [5.227, 0.823, 3.395], [11.879, 1.368, 10.771], [11.728, 11.032, 10.826], [8.346, 13.548, 0.887], [0.621, 1.637, 8.116], [1.377, 13.777, 11.051], [0.594, 12.284, 13.218], [1.927, 4.082, 7.734], [1.267, 6.779, 10.313], [5.861, 2.566, 13.638], [9.92, 2.951, 1.855], [14.077, 8.522, 13.941], [3.524, 9.298, 12.982], [0.249, 8.648, 8.526], [1.946, 3.147, 4.162], [10.325, 3.631, 11.914], [4.032, 7.449, 9.85], [9.11, 7.279, 2.659], [11.895, 7.63, 12.42], [8.03, 10.068, 8.561], [11.554, 3.578, 7.788], [12.861, 5.308, 11.31], [3.282, 5.484, 1.101], [10.417, 4.896, 5.61], [10.585, 9.338, 4.866], [5.162, 2.169, 8.793], [0.279, 8.912, 3.978], [2.523, 10.33, 8.868], [5.086, 12.263, 10.191], [1.76, 12.784, 3.607], [11.249, 7.317, 8.556], [7.806, 5.598, 8.932], [2.775, 9.531, 1.493], [4.631, 5.355, 6.193], [4.1, 12.985, 13.999], [6.178, 4.517, 2.471], [8.392, 13.827, 8.78], [6.609, 7.919, 13.799], [8.643, 10.774, 1.669], [1.684, 1.412, 0.776], [6.344, 6.6, 4.349], [4.915, 5.128, 11.095], [11.806, 6.713, 2.169], [2.707, 14.123, 7.219], [2.491, 3.806, 11.562], [11.088, 10.532, 0.424], [8.564, 12.846, 5.012], [8.392, 13.128, 12.26], [0.49, 5.419, 1.152], [5.235, 10.581, 2.412], [13.084, 0.751, 4.955], [12.795, 11.551, 2.381], [2.046, 7.004, 4.976], [12.928, 12.868, 9.127]]}}, "structure_relaxed_by_dft": {"cubic_cell_side_angstrom": 14.162, "positions_angstrom": {"As": [[0.614, 4.961, 5.401], [11.761, 2.998, 14.08], [7.082, 14.142, 6.652], [4.901, 12.002, 6.104], [6.071, 11.105, 12.441], [0.175, 3.336, 2.043], [2.882, 10.568, 6.134], [1.154, 10.01, 11.893], [12.372, 7.63, 4.999], [1.443, 12.581, 5.982]], "Ge": [[6.55, 3.73, 7.471], [4.254, 12.582, 3.759], [8.929, 6.826, 6.677], [4.203, 0.167, 11.709], [10.303, 9.801, 8.638], [8.567, 5.075, 1.239], [3.495, 3.547, 14.032], [5.811, 0.351, 1.026]], "Te": [[8.217, 5.691, 12.903], [6.882, 10.638, 4.858], [8.175, 2.336, 5.938], [11.93, 0.029, 2.842], [11.899, 11.254, 7.113], [7.263, 8.955, 11.163], [8.242, 1.719, 10.012], [11.298, 0.84, 7.221], [12.183, 0.433, 13.656], [5.297, 0.816, 3.5], [11.876, 0.607, 10.729], [10.651, 10.682, 11.086], [8.238, 13.301, 1.042], [1.032, 1.688, 8.156], [1.548, 13.999, 11.245], [0.754, 12.286, 13.271], [1.712, 4.29, 7.727], [1.37, 7.291, 10.121], [6.015, 2.65, 13.887], [9.72, 2.751, 1.546], [13.695, 8.764, 13.555], [3.347, 9.006, 13.018], [0.028, 8.978, 8.317], [1.884, 3.159, 3.995], [10.68, 3.65, 11.764], [4.132, 8.028, 10.033], [9.221, 7.274, 2.6], [12.005, 7.703, 11.569], [7.769, 10.066, 8.315], [11.568, 3.559, 7.773], [13.005, 5.06, 11.217], [3.415, 5.703, 1.37], [10.364, 4.731, 5.579], [10.734, 9.731, 5.055], [5.585, 2.154, 9.362], [0.387, 8.992, 4.319], [2.055, 10.866, 8.634], [4.989, 12.098, 10.294], [1.711, 13.106, 3.413], [11.115, 7.343, 8.403], [7.842, 5.538, 8.803], [2.353, 9.65, 1.444], [4.634, 4.844, 6.029], [4.005, 13.045, 14.081], [6.298, 4.44, 2.407], [8.345, 13.302, 8.869], [6.444, 7.654, 13.713], [8.534, 10.316, 1.661], [1.685, 1.758, 0.588], [6.522, 6.286, 4.596], [4.807, 5.25, 10.358], [11.992, 7.069, 2.418], [3.149, 0.174, 7.115], [2.651, 4.068, 11.616], [11.026, 10.725, 0.651], [8.62, 12.869, 4.986], [7.933, 13.061, 12.462], [0.695, 5.692, 0.917], [4.857, 10.308, 2.541], [13.198, 0.913, 5.156], [13.04, 11.605, 2.428], [2.203, 7.065, 5.279], [12.829, 12.166, 10.197]]}}, "run_times": ["a learned potential's quench at 0.5 K/ps in LAMMPS, 4 melts to a run, 4 runs (400 atoms): 5,175 to 5,697 s each on 4 vCPUs (AMD EPYC).", "a learned potential's quench of 6 small cells in LAMMPS (81 atoms): 229 s on 4 vCPUs (AMD EPYC).", "r²SCAN-D3 relaxation, 6 runs (81 to 82 atoms): 237 to 397 s each on 16 vCPUs (AMD EPYC).", "r²SCAN-D3 single point, 6 runs (81 to 82 atoms): 14 to 18 s each on 16 vCPUs (AMD EPYC).", "HSE06 single point, 6 runs (81 to 82 atoms): 42 to 81 s each on 16 vCPUs (AMD EPYC, Intel Xeon)."]}